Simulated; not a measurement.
{"film": "amorphous In–W–Zn oxide (In:W:Zn = 3:1:2)", "defect": "an oxygen vacancy", "series": "Oxygen vacancies in amorphous In–W–Zn oxide (In:W:Zn = 3:1:2), from site to site", "method": "Plane-wave PAW DFT in our DFT code, at the one k-point (¼, ¼, ¼) and at the film's own fixed lattice. r²SCAN found the structures, with the middle of a smooth cutoff at 330 eV in the searches and then at 540 eV. HSE06, DD-PBE0 and HISS are single points at those structures, at 510 eV. DD-PBE0 has 1/ε∞ = 0.254 of exact exchange, by the film's calculated ε∞, and HISS is a double range-separated hybrid. An even number of electrons was relaxed without spin, and then tested for a lower magnetic state in r²SCAN, but in the hybrids' single points only at saddles with a narrow gap, and where W has about a fifth or more of r²SCAN's highest filled level. \"HSE06, relaxed\" is no single point, but has each structure converged again in HSE06. At each charge DFT relaxed starting structures about the site, and for a full shell that stayed there a learned potential proposed more. The lowest form at the site was taken, which needn't be the lowest in the cell. Where hops were searched, it then settled, step by step, into any lower minimum that it reaches with its electrons kept, either over less than 0.2 eV or, if that minimum is no hop away, by a way no higher than its lowest hop. Values are for the settled form unless they say otherwise. No search was made for single electrons on one or two W ions, which r²SCAN may not hold. A vacancy lies at that O site of the perfect film which is left over when all O are matched to those by the least movement, so it can move while trapped electrons stay on some of the same metals. An ionised one often settles at another site, and its main level then includes that move. Annealing, which wasn't done, would let an ionised one find lower sites and the glass close up further about it, and so raise its levels. Where no other start held two electrons, some moved metals or an O by 1 to 3 Å to make room for them, and how fast such a form arises is unknown. A hop moves an O or H by over 1.5 Å to another site, or changes what an H is bonded to. It keeps any trapped electrons at every minimum and saddle on its way, and in r²SCAN has a barrier back of at least 0.15 eV. Its barrier is r²SCAN's highest saddle over the start, with no zero-point energy or correction for images. Where it has several, those within 0.1 eV of that one were tested too, and some lower ones, as where its prefactor is large. Its rate adds the waiting time over any of them that lengthens the wait by a quarter or more in some method. An untested one may still be the slowest. A rate is along that one way, and counts no time in any minimum but the start. A hop's end may fall further. A single hop may be undone, so these aren't the activation energies of diffusion. Climbing-image nudged elastic bands (NEBs) ran towards the likeliest neighbouring minima. A saddle was sought at each hump, and any that converged was relaxed down both sides, until saddles, or NEBs with no hump, joined the two ends, or a few rounds had run. The lowest hops found are given, with each sort of end in turn. Rates are from harmonic transition-state theory with quantum modes and no thermal expansion, times Skodje and Truhlar's tunnelling factor for a parabolic barrier. A prefactor is one saddle's rate divided by exp(−barrier/kT), so it includes the zero-point energy, which the barrier leaves out. Every method's rate has r²SCAN's prefactor, in which any other mode within 15 cm⁻¹ of zero counts as 15. The modes are the whole cell's, at the lower cutoff. Structures and charges are r²SCAN's. A metal counts as bonded to O and to H within 2.65 and 2.45 Å for In, 2.55 and 2.25 Å for W and 2.5 and 2.25 Å for Zn. A bond to O is broken or made if it passes that by 0.15 Å on both sides. Coordinates are in Å from the O, the vacant site, the H or the middle of two H.", "film's_making": "The film is modelled by 6 cubic and periodic cells of 155 atoms, with no surface and no hydrogen of their own. They're fully oxidised (In at +3, W at +6, Zn at +2), so no cation dopes them, and they have no carriers. A learned potential cooled each from a melt, at 30 K/ps from 1,900 to 700 K, at no pressure. Its cations began mixed at random, and cells so small can't show whether they would separate. r²SCAN relaxed the cells to zero pressure, though a cube keeps a shear stress, mostly of 1 to 2 GPa, and aged them: it put a vacancy (neutral, and +2) or a proton at each O, or a hydride beside each metal atom, relaxed, undid that and relaxed again, and kept forms that were over 0.04 eV lower with no O–O or metal–metal bond. A wider search can still find lower ones. A sputtered or ALD film isn't made so, and its structure may differ.", "known_errors": "A random sample of defects was repeated, across some tens of amorphous oxides of In or Sn with various other cations. At the same structures, 55 r²SCAN barriers differed in VASP by 0.04 eV (root mean square; 5% of their mean). Against the RPA at the same structures, 227 barriers differed by 14% of their mean in r²SCAN, 8% in HSE06, 7% in DD-PBE0 and 18% in HISS (root mean squares). On average r²SCAN's were 7% lower, and HISS's 7% higher. The following tests are of the same methods in amorphous In–Ga–Zn oxides, and not in this film. At 34 sites r²SCAN's search was repeated with twice the effort and another seed. Of their 50 lowest barriers, 37 stayed within 0.05 eV. The rest moved by a median of 24%, and three several-fold, mostly as the defect began in another form. At the full cutoff and with opposite finite differences, 12 hops' r²SCAN prefactors moved by 0.08 of a decade (root mean square; 20%), but the harmonic approximation itself wasn't tested. Converged again in cells eight times as large, in r²SCAN at the lower cutoff, 61 barriers moved by 0.10 eV (root mean square; 12% of their mean), and most where the defect rearranges the film widely. Nine more had saddles whose filled level lay over r²SCAN's conduction edge or within 0.3 eV of it, and at least four of those ionised. Even with their electrons kept at the defect, the nine fell by 25% on average (17% in HSE06 at those structures), and two by over 75%. ", "lab_check": "Nothing that this method gives for defects in this film has been checked against measurements. Against six measured amorphous oxides with Sn or Mg, HSE06's gaps were on average 31% too narrow, and HISS's and DD-PBE0's 12 and 15% off (root mean squares). What follows is of the same method in oxides of In, Ga and Zn alone. We found no measured barrier or rate that is known to be this defect's, so these values are unchecked. Models of films' anneals and transistors' drift that were built on like calculations have missed their tests against measurements.", "cell": {"atoms": "In30 W10 Zn20 O95", "side_Å": 12.83, "film's_density_g/cm³": 6.67}, "site": "cell 1, site 132 (In3Zn), an O that was chosen at random, apart from its cell's others", "charges": [{"charge": "+2", "start": {"vacant_O_site_in_the_perfect_film": {"its_metals_(and_how_many_O_each_has)": "Zn at 2.04 Å (4 O), In at 2.07 Å (5 O), In at 2.17 Å (6 O), In at 2.31 Å (5 O)", "Bader_charge_e": -1.27, "electron's_potential_energy_over_the_mean_at_O_eV": 0.59}}, "search": "12 relaxations at neighbouring places, 16 NEBs and 20 saddles", "hops": [{"hop": "the vacancy moves", "saddles_on_the_way": 1, "film's_change": {"furthest_move": "O by 2.39 Å", "move_over_0.5_Å": "2 O and 1 In", "bonds_broken": "2 In–O and 2 Zn–O", "bonds_made": "2 In–O and 1 Zn–O"}, "saddle": {"its_unstable_mode_moves_most": "O", "moving_O's_metals": "In at 2.08 Å (4 O), In at 2.10 Å (5 O), Zn at 2.31 Å (5 O), Zn at 2.35 Å (5 O)", "atoms_within_3.5_Å_of_the_moving_O_xyz": "O 0.00 0.00 0.00; In 0.11 -1.32 1.61; In -0.94 1.88 -0.03; Zn 1.96 0.29 -1.18; Zn -1.36 -0.56 -1.83; O 0.73 -1.28 -2.02; O -1.41 1.35 -1.97; O 2.03 -1.90 1.26; O -0.48 2.53 1.85; O -0.48 -0.14 3.17; O 0.33 3.30 -1.04", "imaginary_wavenumber_cm⁻¹": 124}, "end": {"metals_about_the_emptied_site": "In2Zn"}, "end_over_the_start_eV": {"r²SCAN": -0.52, "HSE06": -0.58, "DD-PBE0": -0.58, "HISS": -0.71, "HSE06, relaxed": -0.57}, "barrier_eV": {"r²SCAN": 0.42, "HSE06": 0.43, "DD-PBE0": 0.43, "HISS": 0.52, "HSE06, relaxed": 0.42}, "barrier's_range_across_methods": {"eV": 0.1, "percent_of_their_mean": 23}, "zero-point_change_eV": -0.04, "rates": {"100 °C": {"prefactor_THz": 73.0, "log10_of_the_rate_per_second": {"r²SCAN": 8.2, "HSE06": 8.1, "DD-PBE0": 8.0, "HISS": 6.8, "HSE06, relaxed": 8.2}, "range_in_decades": 1.4}, "250 °C": {"prefactor_THz": 65.0, "log10_of_the_rate_per_second": {"r²SCAN": 9.8, "HSE06": 9.7, "DD-PBE0": 9.6, "HISS": 8.8, "HSE06, relaxed": 9.8}, "range_in_decades": 1.0}, "400 °C": {"prefactor_THz": 62.0, "log10_of_the_rate_per_second": {"r²SCAN": 10.7, "HSE06": 10.6, "DD-PBE0": 10.5, "HISS": 9.9, "HSE06, relaxed": 10.6}, "range_in_decades": 0.8}}}, {"hop": "the vacancy moves", "saddles_on_the_way": 1, "film's_change": {"furthest_move": "O by 2.44 Å", "move_over_0.5_Å": "2 O and 1 Zn", "bonds_broken": "2 In–O", "bonds_made": "3 In–O and 1 Zn–O"}, "saddle": {"its_unstable_mode_moves_most": "O", "moving_O's_metals": "Zn at 1.80 Å (4 O), In at 1.96 Å (4 O)", "atoms_within_3.5_Å_of_the_moving_O_xyz": "O 0.00 0.00 0.00; Zn -0.33 -1.53 -0.88; In 0.96 1.20 1.20; O -2.29 -1.41 -0.22; O -2.08 1.88 0.77; O 2.33 -1.72 -0.72; Zn -3.05 0.26 0.37; O 1.41 2.73 -0.16; O 2.66 -0.01 1.65; O 0.07 0.49 -3.23; In 1.43 2.03 -2.12; In -1.87 -2.48 1.56", "imaginary_wavenumber_cm⁻¹": 154}, "end": {"metals_about_the_emptied_site": "In2Zn"}, "end_over_the_start_eV": {"r²SCAN": -0.88, "HSE06": -0.81, "DD-PBE0": -0.81, "HISS": -0.81, "HSE06, relaxed": -0.82}, "barrier_eV": {"r²SCAN": 0.69, "HSE06": 0.74, "DD-PBE0": 0.74, "HISS": 0.74, "HSE06, relaxed": 0.74}, "barrier's_range_across_methods": {"eV": 0.05, "percent_of_their_mean": 7}, "zero-point_change_eV": -0.01, "rates": {"100 °C": {"prefactor_THz": 23.0, "log10_of_the_rate_per_second": {"r²SCAN": 4.0, "HSE06": 3.4, "DD-PBE0": 3.3, "HISS": 3.3, "HSE06, relaxed": 3.3}, "range_in_decades": 0.7}, "250 °C": {"prefactor_THz": 24.0, "log10_of_the_rate_per_second": {"r²SCAN": 6.7, "HSE06": 6.2, "DD-PBE0": 6.2, "HISS": 6.2, "HSE06, relaxed": 6.2}, "range_in_decades": 0.5}, "400 °C": {"prefactor_THz": 24.0, "log10_of_the_rate_per_second": {"r²SCAN": 8.2, "HSE06": 7.8, "DD-PBE0": 7.8, "HISS": 7.8, "HSE06, relaxed": 7.8}, "range_in_decades": 0.4}}}, {"hop": "the vacancy moves", "saddles_on_the_way": 1, "film's_change": {"furthest_move": "O by 2.30 Å", "move_over_0.5_Å": "6 O, 1 In, 1 W and 1 Zn", "bonds_broken": "2 In–O, 1 W–O and 2 Zn–O", "bonds_made": "1 Zn–O"}, "saddle": {"its_unstable_mode_moves_most": "O", "moving_O's_metals": "In at 1.98 Å (5 O), In at 1.99 Å (4 O)", "atoms_within_3.5_Å_of_the_moving_O_xyz": "O 0.00 0.00 0.00; In -1.71 -0.70 -0.70; In 1.96 0.01 0.29; O 1.58 0.87 2.17; O -0.61 -2.00 -2.03; O -2.80 1.08 0.08; Zn 0.06 0.56 -3.10; O -1.85 0.45 -2.52; O 2.77 1.70 -0.70; O -1.70 0.75 2.78; In 1.13 2.97 -1.07; In 0.19 -0.13 3.35", "imaginary_wavenumber_cm⁻¹": 142}, "end": {"metals_about_the_emptied_site": "In2W"}, "end_over_the_start_eV": {"r²SCAN": 0.58, "HSE06": 0.54, "DD-PBE0": 0.54, "HISS": 0.52, "HSE06, relaxed": 0.54}, "barrier_eV": {"r²SCAN": 1.17, "HSE06": 1.12, "DD-PBE0": 1.12, "HISS": 1.12, "HSE06, relaxed": 1.11}, "barrier's_range_across_methods": {"eV": 0.06, "percent_of_their_mean": 5}, "zero-point_change_eV": 0.05, "rates": {"100 °C": {"prefactor_THz": 6.5, "log10_of_the_rate_per_second": {"r²SCAN": -2.9, "HSE06": -2.3, "DD-PBE0": -2.3, "HISS": -2.3, "HSE06, relaxed": -2.1}, "range_in_decades": 0.8}, "250 °C": {"prefactor_THz": 9.3, "log10_of_the_rate_per_second": {"r²SCAN": 1.7, "HSE06": 2.2, "DD-PBE0": 2.2, "HISS": 2.2, "HSE06, relaxed": 2.3}, "range_in_decades": 0.6}, "400 °C": {"prefactor_THz": 11.0, "log10_of_the_rate_per_second": {"r²SCAN": 4.3, "HSE06": 4.6, "DD-PBE0": 4.6, "HISS": 4.7, "HSE06, relaxed": 4.8}, "range_in_decades": 0.5}}}]}, {"charge": "0", "start": {"vacant_O_site_in_the_perfect_film": {"its_metals_(and_how_many_O_each_has)": "Zn at 2.04 Å (4 O), In at 2.07 Å (5 O), In at 2.17 Å (6 O), In at 2.31 Å (5 O)", "Bader_charge_e": -1.27, "electron's_potential_energy_over_the_mean_at_O_eV": 0.59}, "trapped_electrons": {"of_the_highest_filled_level": "In with 4 O has 25% (and gains 0.78 e), Zn with 3 O has 12% (and gains 0.21 e)", "closest_of_those_metals": "In–Zn at 3.05 Å, against 3.79 in the perfect film"}}, "search": "13 relaxations at neighbouring places, 10 NEBs and 9 saddles", "ionising": "It can give electrons to the conduction band. In r²SCAN the lowest such way found has its top 0.49 eV over the start. That is only an upper bound, and has no rate, since the band lies well over its true edge at this k-point. That way is lower than any hop that was found at this charge, so in r²SCAN it would probably ionise first.", "hops": [{"hop": "the vacancy moves", "saddles_on_the_way": 1, "film's_change": {"furthest_move": "O by 2.79 Å", "move_over_0.5_Å": "4 O, 1 Zn and 2 In", "bonds_broken": "3 In–O", "bonds_made": "5 In–O and 1 Zn–O"}, "saddle": {"its_unstable_mode_moves_most": "O", "moving_O's_metals": "In at 2.06 Å (4 O), In at 2.25 Å (5 O), In at 2.28 Å (4 O)", "atoms_within_3.5_Å_of_the_moving_O_xyz": "O 0.00 0.00 0.00; In 1.40 -1.25 -0.85; In 0.50 1.67 -1.42; In 1.06 1.13 1.67; O 0.39 2.65 0.36; O 2.44 0.67 -1.08; O -0.87 -2.60 0.50; In -2.18 -1.94 -0.95; O -3.25 -0.19 -0.22", "imaginary_wavenumber_cm⁻¹": 168}, "end": {"trapped_electrons": {"of_the_highest_filled_level": "In with 3 O has 21% (and gains 0.66 e), In with 5 O has 16% (and gains 0.48 e)", "closest_of_those_metals": "In–In at 2.90 Å, against 3.67 in the perfect film"}, "metals_about_the_emptied_site": "In3"}, "end_over_the_start_eV": {"r²SCAN": -0.31, "HSE06": -0.19, "DD-PBE0": -0.18, "HISS": -0.11, "HSE06, relaxed": -0.2}, "barrier_eV": {"r²SCAN": 1.69, "HSE06": 1.94, "DD-PBE0": 2.04, "HISS": 2.37, "HSE06, relaxed": 1.94}, "barrier's_range_across_methods": {"eV": 0.68, "percent_of_their_mean": 34}, "zero-point_change_eV": -0.03, "rates": {"100 °C": {"prefactor_THz": 130.0, "log10_of_the_rate_per_second": {"DD-PBE0": -13.5}}, "250 °C": {"prefactor_THz": 120.0, "log10_of_the_rate_per_second": {"DD-PBE0": -5.6}}, "400 °C": {"prefactor_THz": 120.0, "log10_of_the_rate_per_second": {"DD-PBE0": -1.2}}}, "notes": ["At the saddle, in r²SCAN, HSE06, HISS and relaxed HSE06, the highest filled level lies over the conduction edge or within 0.3 eV of it, so in a larger cell the band may take its electrons.", "At the saddle, the program warns of gap_may_close in HSE06, DD-PBE0 and HISS."]}], "notes": ["The search went on past any minimum in which its electrons stayed on the same two metals, or in the same lone pair of a Sn, Sb or Ge, and counted that as its own site."]}], "note_on_the_runs": "A run of rough relaxations has up to four, with the time of all and the steps of the longest.", "run_times": ["rough r²SCAN relaxations of a search, in our DFT code, 7 runs (154 atoms): 88 to 2,958 s each on 4 vCPUs (AMD EPYC, Intel Xeon).", "rough r²SCAN bands, with their saddles and descents, in our DFT code, 26 runs (154 atoms): 346 to 7,426 s each on 4 vCPUs (AMD EPYC, Intel Xeon).", "r²SCAN saddle search and single point, in our DFT code, 4 runs (154 atoms): 240 to 553 s each on 8 vCPUs (AMD EPYC, Intel Xeon).", "single points in HSE06, DD-PBE0, HISS, with the search for lower states, in our DFT code, 8 runs (154 atoms): 41 to 137 s each on one H100.", "HSE06 saddle search and single point, in our DFT code, 4 runs (154 atoms): 39 to 76 s each on one H100.", "r²SCAN relaxation and single point, in our DFT code, 5 runs (154 atoms): 236 to 561 s each on 8 vCPUs (AMD EPYC, Intel Xeon).", "HSE06 relaxation and single point, in our DFT code, 3 runs (154 atoms): 22 to 39 s each on one H100.", "the whole cell's rough r²SCAN force constants, by finite differences, in our DFT code, 6 runs (154 atoms): 2,700 to 5,363 s each on 16 vCPUs (AMD EPYC, Intel Xeon).", "HSE06 relaxation and single point, in our DFT code (154 atoms): 1,386 s on 16 vCPUs (Intel Xeon)."]}